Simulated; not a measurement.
{"material": "P-4m2 Si₃Ge(112) [diamond structure (110)] on Pbcn CaNb₂O₆(010)", "family": "junctions of semiconductors and insulators", "design": {"substrate": "CaNb2O6", "film": "Si3Ge", "fit": 1}, "method": "One abrupt interface between two stoichiometric slabs in vacuum, at 0 K, with the film strained to the substrate. Indices are on the axes of each space group's standard setting. Each crystal was relaxed beforehand in r²SCAN+rVV10 in VASP. The learned potential PET-MAD ranked its faces and endings, and with D3 chose the arrangement, and but for magnetic metals and some other magnets set the film's thinning and inner displacements and each slab's far face, which DFT holds as they are. r²SCAN+rVV10 in our DFT code (PAW, 480 eV, dipole correction) relaxed up to 6 Å on each side of the interface, and the same atoms of each slab alone, for up to three pairs of endings. The values are those of the pair with the highest work of separation less the cost of its two cuts, which is the potential's less what the bare slabs gain in DFT. Band edges are those of the unstrained bulk crystals in HSE06, plus any spin–orbit shift from r²SCAN in VASP, lined up by the atoms' potentials in each slab's middle, and followed to the interface along any field there.", "check_against_measurements": {"summary": "The valence offsets were compared with published measurements on 103 pairs, whatever face was measured, and the conduction offsets on 40, many of them derived from measured gaps. They were 0.91 and 0.93 eV off (root mean square). Half of the valence offsets were within 0.38 eV, but 19 missed by over 1 eV, and the worst by 3.9 eV. Sorted afterwards, those with a face that is said to be made neutral by a partly filled plane, or with a warning of a field, did no better than predicting no change, and those with a gap of over 6 eV were about 1.2 eV off. The work and the dipole are unchecked. About a fifth of the library was added after this comparison: most of its magnets, ordered alloys and semimetals, every crystal of over 24 atoms, and those with Pr, Nd or a noble gas.", "properties": {"valence offset": {"bar": "missed, with a mean error in a change of 0.92 eV, against a bar of 0.35 and 1.76 for predicting no change", "least_change_taken_as_resolved": "0.95 eV"}, "conduction offset": {"bar": "missed, with a mean error in a change of 0.70 eV, against a bar of 0.35 and 1.42 for predicting no change", "least_change_taken_as_resolved": "0.95 eV"}}}, "warnings": ["Only those faces of CaNb₂O₆ that have small cells were tried, so it may have one of lower energy.", "Si₃Ge is a small ordered cell, which stands for a crystal whose mixed atoms are usually disordered. Its gap and band edges may differ from a random one's by a few tenths of an eV.", "Nothing tests how far the two crystals would react in time, or whether this interface could be grown. Other faces, endings or oxygen contents can give very different values."], "caution": "Some of these results are doubtful; see the notes after them.", "substrate": {"formula": "CaNb2O6", "space_group": "Pbcn", "lattice_lengths_A": [14.981, 5.737, 5.206], "face": "(010)", "cells_in_the_ending": 1, "outer_planes_before_relaxing": "O₄, Nb₂O₂ at 0.5 Å, Ca₂ at 1.0 Å, Nb₂O₂ at 1.5 Å", "on_the_relaxed_bare_face": "each element's outermost atom lies at a depth of 0.0 Å for O, 1.0 Å for Ca and 1.0 Å for Nb", "hse06_gap_eV": 5.28, "r2scan_rvv10_gap_without_spin_orbit_coupling_eV": 4.18, "spin_orbit_coupling_included": true, "bare_ionisation_energy_eV": 8.64, "bare_electron_affinity_eV": 3.35}, "film": {"formula": "Si3Ge", "space_group": "P-4m2", "lattice_lengths_A": [3.868, 3.868, 5.496], "face": "(112)", "cells_in_the_ending": 1, "outer_planes_before_relaxing": "Si₃Ge, Si₃Ge at 2.0 Å", "on_the_relaxed_bare_face": "each element's outermost atom lies at a depth of 0.0 Å for Ge and 0.2 Å for Si", "note": "The lattice lengths are the unstrained crystal's, and the bare levels the strained film's.", "hse06_gap_eV": 0.82, "r2scan_rvv10_gap_without_spin_orbit_coupling_eV": 0.47, "spin_orbit_coupling_included": true, "bare_ionisation_energy_eV": 5.25, "bare_electron_affinity_eV": 4.42}, "fit": "2 cells of Si₃Ge(112) on 1 of CaNb₂O₆(010), with [1-10] along [001], in 78.0 Å² and 230 atoms; the film is strained by −3.4% and −4.8% in the plane and +3.0% along its normal", "values": {"valence_offset_eV": 4.63, "conduction_offset_eV": 0.17, "work_of_separation_J_per_m2": 1.43, "shortest_distance_across_A": 1.69, "interface_dipole_eV": 1.24, "alignment": "staggered (type II), with the lower conduction edge in CaNb₂O₆ and the higher valence edge in Si₃Ge"}, "standard_errors": {}, "definitions": {"valence_offset_eV": "The film's valence edge less the substrate's.", "conduction_offset_eV": "The film's conduction edge less the substrate's.", "work_of_separation_J_per_m2": "The energy to part the interface into two relaxed slabs, with the film still strained.", "shortest_distance_across_A": "The shortest distance between an atom of the substrate and one of the film.", "interface_dipole_eV": "How far joining raises the film's levels against the substrate's, from where a common vacuum level puts them."}, "search": ["the learned potential PET-MAD, with D3's dispersion, relaxed 32 placings, and has a work of separation of 1.50 J/m² for this one", "CaNb₂O₆ ends, before relaxing and in one cell of its face, in O₄, Nb₂O₂ at 0.5 Å, Ca₂ at 1.0 Å, Nb₂O₂ at 1.5 Å", "Si₃Ge ends, before relaxing and in one cell of its face, in Si₃Ge, Si₃Ge at 2.0 Å", "Si₃Ge's indices are on its ordered cell's axes, and its (112) is the (110) face of its parent diamond structure", "the far face of Si₃Ge, away from the interface, is capped with hydrogen, which the count of atoms includes"], "other_endings": [], "bonding": "shortest distance across 1.69 Å (Si–O, the film's atom first); contacts within 1.17 times their covalent radii and 0.7 Å of both atoms' shortest: Si–O 5.1 per nm² at 1.69–1.74 Å, Ge–Nb 3.8 per nm² at 2.74–3.17 Å, Si–Nb 1.3 per nm² at 2.84 Å, Si–Ca 1.3 per nm² at 2.99 Å", "structure": {"cell_A": [[5.206, 0.0, 0.0], [0.0, 14.981, 0.0], [0.0, 0.0, 57.6]], "symbols": "O O O O O O Nb Nb Ca Ca Nb Nb O O O O O O O O O O O O Nb Nb Ca Ca Nb Nb O O O O O O O O O O O O Nb Nb Ca Ca Nb Nb O O O O O O O O O O O O Nb Nb Ca Ca Nb Nb O O O O O O O O O O O O Nb Nb Ca Ca Nb Nb O O O O O O O O O O O O Nb Nb Ca Ca Nb Nb O O O O O O O O O O O O Nb Nb Ca Ca Nb Nb O O O O O O Si Ge Si Si Si Ge Si Si Si Ge Si Si Si Ge Si Si Si Ge Si Si Si Ge Si Si Si Ge Si Si Si Ge Si Si Si Ge Si Si Si Ge Si Si Si Ge Si Si Si Ge Si Si H H H H Si Ge Si Si Si Ge Si Si Si Ge Si Si Si Ge Si Si Si Ge Si Si Si Ge Si Si Si Ge Si Si Si Ge Si Si Si Ge Si Si Si Ge Si Si Si Ge Si Si Si Ge Si Si H H H H", "substrate_atoms": 126, "positions_from_the_learned_potential_A": [[2.27, 13.39, 6.73], [0.32, 1.59, 6.72], [3.01, 8.97, 6.97], [4.8, 6.01, 6.97], [4.85, 11.35, 7.16], [2.95, 3.64, 7.16], [1.14, 12.49, 7.75], [1.45, 2.49, 7.75], [1.3, 7.49, 7.73], [3.9, 14.98, 7.93], [3.77, 10.05, 8.15], [4.03, 4.93, 8.15], [2.17, 11.18, 8.67], [0.43, 3.8, 8.67], [0.38, 13.77, 8.77], [2.22, 1.21, 8.76], [0.05, 9.01, 8.81], [2.56, 5.98, 8.82], [5.18, 6.03, 9.66], [2.63, 8.95, 9.66], [4.76, 1.37, 9.79], [3.04, 13.61, 9.79], [3.14, 3.83, 10.06], [4.67, 11.15, 10.06], [1.46, 5.07, 10.37], [1.15, 9.91, 10.37], [1.3, 14.98, 10.57], [3.9, 7.49, 10.89], [4.15, 2.49, 11.04], [3.66, 12.5, 11.04], [0.61, 3.67, 11.4], [2.0, 11.31, 11.4], [2.09, 6.21, 11.59], [0.51, 8.78, 11.58], [2.68, 1.48, 11.75], [5.13, 13.5, 11.75], [2.54, 13.5, 12.53], [0.06, 1.48, 12.53], [3.09, 8.82, 12.68], [4.72, 6.16, 12.68], [4.56, 11.34, 12.93], [3.25, 3.64, 12.93], [1.04, 12.51, 13.21], [1.56, 2.47, 13.21], [1.3, 7.49, 13.43], [3.9, 0.0, 13.72], [3.64, 9.96, 13.93], [4.16, 5.02, 13.93], [1.96, 11.13, 14.22], [0.65, 3.85, 14.22], [0.49, 13.65, 14.47], [2.11, 1.33, 14.47], [5.15, 8.97, 14.62], [2.66, 6.01, 14.62], [0.06, 6.01, 15.4], [2.54, 8.97, 15.4], [4.72, 1.33, 15.55], [3.09, 13.65, 15.55], [3.25, 3.85, 15.8], [4.56, 11.13, 15.8], [1.56, 5.02, 16.08], [1.04, 9.96, 16.08], [1.3, 0.0, 16.29], [3.9, 7.49, 16.59], [4.16, 2.47, 16.8], [3.64, 12.51, 16.8], [0.65, 3.64, 17.08], [1.96, 11.34, 17.08], [2.11, 6.16, 17.33], [0.49, 8.82, 17.33], [2.66, 1.48, 17.49], [5.15, 13.5, 17.49], [2.54, 13.5, 18.26], [0.06, 1.48, 18.26], [3.09, 8.82, 18.42], [4.72, 6.16, 18.42], [4.56, 11.34, 18.67], [3.25, 3.64, 18.67], [1.04, 12.51, 18.95], [1.56, 2.47, 18.95], [1.3, 7.49, 19.16], [3.9, 0.0, 19.46], [3.64, 9.96, 19.67], [4.16, 5.02, 19.67], [1.96, 11.13, 19.95], [0.65, 3.85, 19.95], [0.49, 13.65, 20.2], [2.11, 1.33, 20.2], [5.15, 8.97, 20.35], [2.66, 6.01, 20.35], [0.06, 6.0, 21.18], [2.58, 8.97, 21.19], [4.65, 1.35, 21.22], [3.12, 13.74, 21.36], [3.26, 3.85, 21.54], [4.56, 11.17, 21.5], [1.57, 5.0, 21.8], [1.05, 9.95, 21.74], [1.28, 0.1, 22.0], [3.92, 7.44, 22.38], [4.14, 2.43, 22.52], [3.69, 12.53, 22.51], [0.69, 3.56, 22.8], [1.95, 11.44, 22.69], [2.11, 6.14, 23.08], [0.51, 8.86, 23.07], [2.75, 1.42, 23.42], [0.01, 13.5, 23.32], [2.66, 13.42, 24.14], [0.15, 1.38, 23.77], [3.23, 8.59, 24.4], [4.71, 6.19, 24.34], [4.6, 11.24, 24.28], [3.09, 3.72, 24.43], [1.18, 12.3, 24.52], [1.44, 2.54, 24.68], [1.29, 7.49, 24.78], [4.28, 14.89, 25.12], [3.82, 9.95, 25.39], [4.01, 5.03, 25.52], [2.03, 10.84, 25.23], [0.37, 3.83, 25.38], [0.52, 12.99, 26.2], [0.84, 1.22, 26.11], [0.08, 9.05, 26.36], [2.88, 6.47, 26.33], [3.67, 14.58, 49.71], [4.99, 12.67, 49.7], [5.01, 1.47, 49.68], [3.62, 10.79, 49.68], [1.05, 1.47, 47.71], [2.41, 14.55, 47.71], [2.4, 10.82, 47.69], [1.03, 12.66, 47.68], [3.65, 10.84, 45.72], [5.0, 1.44, 45.71], [5.01, 12.69, 45.7], [3.65, 14.53, 45.69], [1.04, 12.72, 43.73], [2.38, 10.81, 43.72], [2.42, 14.56, 43.72], [1.05, 1.41, 43.71], [3.65, 14.58, 41.73], [4.99, 12.68, 41.72], [5.02, 1.44, 41.72], [3.65, 10.77, 41.71], [1.04, 1.47, 39.73], [2.38, 14.54, 39.72], [2.42, 10.79, 39.73], [1.05, 12.63, 39.72], [3.65, 10.82, 37.74], [4.99, 1.42, 37.73], [5.02, 12.66, 37.73], [3.65, 14.49, 37.72], [1.04, 12.69, 35.74], [2.38, 10.78, 35.73], [2.42, 14.52, 35.73], [1.05, 1.38, 35.72], [3.65, 14.55, 33.75], [4.99, 12.64, 33.74], [5.02, 1.4, 33.74], [3.65, 10.73, 33.73], [1.01, 1.44, 31.72], [2.42, 14.54, 31.73], [2.42, 10.77, 31.76], [1.08, 12.63, 31.72], [3.68, 10.82, 29.8], [5.07, 1.47, 29.63], [5.11, 12.64, 29.7], [3.78, 14.51, 29.79], [1.28, 12.8, 27.73], [2.44, 3.57, 27.65], [2.78, 14.56, 27.74], [1.41, 1.43, 27.68], [2.71, 14.59, 50.85], [0.77, 12.65, 50.88], [0.73, 1.5, 50.85], [2.67, 10.79, 50.83], [3.67, 7.09, 49.71], [4.99, 5.18, 49.7], [5.01, 8.96, 49.68], [3.62, 3.3, 49.68], [1.05, 8.96, 47.71], [2.41, 7.06, 47.71], [2.4, 3.33, 47.69], [1.03, 5.17, 47.68], [3.65, 3.35, 45.72], [5.0, 8.94, 45.71], [5.01, 5.2, 45.7], [3.65, 7.04, 45.69], [1.04, 5.23, 43.73], [2.38, 3.32, 43.72], [2.42, 7.07, 43.72], [1.05, 8.9, 43.71], [3.65, 7.09, 41.73], [4.99, 5.19, 41.72], [5.02, 8.93, 41.72], [3.65, 3.28, 41.71], [1.04, 8.96, 39.73], [2.38, 7.05, 39.72], [2.42, 3.3, 39.73], [1.05, 5.14, 39.72], [3.65, 3.33, 37.74], [4.99, 8.91, 37.73], [5.02, 5.17, 37.73], [3.65, 7.0, 37.72], [1.04, 5.2, 35.74], [2.38, 3.29, 35.73], [2.42, 7.03, 35.73], [1.05, 8.87, 35.72], [3.65, 7.06, 33.75], [4.99, 5.15, 33.74], [5.02, 8.89, 33.74], [3.65, 3.24, 33.73], [1.02, 8.93, 31.75], [2.37, 7.04, 31.75], [2.39, 3.26, 31.76], [1.04, 5.12, 31.74], [3.55, 3.28, 29.74], [4.97, 8.88, 29.73], [4.89, 5.14, 29.87], [3.55, 6.99, 29.69], [0.56, 5.11, 27.76], [2.62, 10.77, 27.7], [2.12, 6.83, 27.79], [1.07, 8.96, 27.73], [2.71, 7.1, 50.85], [0.77, 5.16, 50.88], [0.73, 8.99, 50.85], [2.67, 3.3, 50.83]], "relaxed_positions_A": [[2.27, 13.39, 6.73], [0.32, 1.59, 6.72], [3.01, 8.97, 6.97], [4.8, 6.01, 6.97], [4.85, 11.35, 7.16], [2.95, 3.64, 7.16], [1.14, 12.49, 7.75], [1.45, 2.49, 7.75], [1.3, 7.49, 7.73], [3.9, 14.98, 7.93], [3.77, 10.05, 8.15], [4.03, 4.93, 8.15], [2.17, 11.18, 8.67], [0.43, 3.8, 8.67], [0.38, 13.77, 8.77], [2.22, 1.21, 8.76], [0.05, 9.01, 8.81], [2.56, 5.98, 8.82], [5.18, 6.03, 9.66], [2.63, 8.95, 9.66], [4.76, 1.37, 9.79], [3.04, 13.61, 9.79], [3.14, 3.83, 10.06], [4.67, 11.15, 10.06], [1.46, 5.07, 10.37], [1.15, 9.91, 10.37], [1.3, 14.98, 10.57], [3.9, 7.49, 10.89], [4.15, 2.49, 11.04], [3.66, 12.5, 11.04], [0.61, 3.67, 11.4], [2.0, 11.31, 11.4], [2.09, 6.21, 11.59], [0.51, 8.78, 11.58], [2.68, 1.48, 11.75], [5.13, 13.5, 11.75], [2.54, 13.5, 12.53], [0.06, 1.48, 12.53], [3.09, 8.82, 12.68], [4.72, 6.16, 12.68], [4.56, 11.34, 12.93], [3.25, 3.64, 12.93], [1.04, 12.51, 13.21], [1.56, 2.47, 13.21], [1.3, 7.49, 13.43], [3.9, 0.0, 13.72], [3.64, 9.96, 13.93], [4.16, 5.02, 13.93], [1.96, 11.13, 14.22], [0.65, 3.85, 14.22], [0.49, 13.65, 14.47], [2.11, 1.33, 14.47], [5.15, 8.97, 14.62], [2.66, 6.01, 14.62], [0.06, 6.01, 15.4], [2.54, 8.97, 15.4], [4.72, 1.33, 15.55], [3.09, 13.65, 15.55], [3.25, 3.85, 15.8], [4.56, 11.13, 15.8], [1.56, 5.02, 16.08], [1.04, 9.96, 16.08], [1.3, 0.0, 16.29], [3.9, 7.49, 16.59], [4.16, 2.47, 16.8], [3.64, 12.51, 16.8], [0.65, 3.64, 17.08], [1.96, 11.34, 17.08], [2.11, 6.16, 17.33], [0.49, 8.82, 17.33], [2.66, 1.48, 17.49], [5.15, 13.5, 17.49], [2.54, 13.5, 18.26], [0.06, 1.48, 18.26], [3.09, 8.82, 18.42], [4.72, 6.16, 18.42], [4.56, 11.34, 18.67], [3.25, 3.64, 18.67], [1.04, 12.51, 18.95], [1.56, 2.47, 18.95], [1.3, 7.49, 19.16], [3.9, 0.0, 19.46], [3.64, 9.96, 19.67], [4.16, 5.02, 19.67], [1.96, 11.13, 19.95], [0.65, 3.85, 19.95], [0.49, 13.65, 20.2], [2.11, 1.33, 20.2], [5.15, 8.97, 20.35], [2.66, 6.01, 20.35], [0.06, 6.0, 21.15], [2.57, 8.97, 21.17], [4.64, 1.34, 21.23], [3.11, 13.74, 21.33], [3.25, 3.85, 21.54], [4.56, 11.16, 21.49], [1.57, 4.99, 21.83], [1.04, 9.96, 21.77], [1.28, 0.1, 22.04], [3.92, 7.44, 22.42], [4.13, 2.43, 22.55], [3.69, 12.55, 22.52], [0.65, 3.59, 22.77], [1.95, 11.43, 22.67], [2.11, 6.15, 23.09], [0.52, 8.86, 23.09], [2.72, 1.41, 23.4], [0.01, 13.52, 23.28], [2.66, 13.43, 24.1], [0.13, 1.39, 23.79], [3.19, 8.6, 24.42], [4.71, 6.19, 24.32], [4.61, 11.26, 24.27], [3.06, 3.7, 24.42], [1.17, 12.3, 24.53], [1.47, 2.5, 24.75], [1.28, 7.47, 24.86], [4.31, 14.86, 25.14], [3.85, 9.94, 25.41], [4.03, 5.02, 25.52], [2.06, 10.87, 25.22], [0.35, 3.79, 25.36], [0.53, 13.01, 26.19], [0.84, 1.18, 26.12], [0.09, 9.06, 26.36], [2.96, 6.46, 26.35], [3.69, 14.57, 49.68], [5.01, 12.66, 49.67], [5.02, 1.46, 49.65], [3.64, 10.78, 49.65], [1.07, 1.46, 47.69], [2.42, 14.54, 47.68], [2.42, 10.81, 47.66], [1.05, 12.65, 47.66], [3.67, 10.83, 45.69], [5.01, 1.43, 45.68], [5.03, 12.67, 45.67], [3.67, 14.52, 45.67], [1.06, 12.71, 43.7], [2.4, 10.8, 43.69], [2.43, 14.54, 43.69], [1.07, 1.4, 43.68], [3.66, 14.57, 41.7], [5.01, 12.66, 41.69], [5.04, 1.43, 41.69], [3.67, 10.75, 41.68], [1.06, 1.46, 39.71], [2.4, 14.53, 39.7], [2.43, 10.78, 39.7], [1.07, 12.62, 39.69], [3.66, 10.81, 37.71], [5.01, 1.41, 37.7], [5.04, 12.65, 37.7], [3.67, 14.48, 37.69], [1.06, 12.67, 35.71], [2.4, 10.77, 35.7], [2.43, 14.51, 35.71], [1.07, 1.37, 35.7], [3.66, 14.54, 33.72], [5.01, 12.63, 33.71], [5.04, 1.39, 33.71], [3.67, 10.72, 33.7], [1.03, 1.42, 31.69], [2.44, 14.54, 31.71], [2.44, 10.76, 31.72], [1.11, 12.62, 31.7], [3.73, 10.81, 29.78], [5.08, 1.45, 29.6], [5.15, 12.63, 29.68], [3.79, 14.48, 29.77], [1.31, 12.8, 27.73], [2.45, 3.5, 27.59], [2.81, 14.55, 27.72], [1.4, 1.39, 27.72], [2.72, 14.58, 50.83], [0.79, 12.63, 50.85], [0.75, 1.49, 50.82], [2.69, 10.77, 50.8], [3.69, 7.08, 49.68], [5.01, 5.17, 49.67], [5.02, 8.95, 49.65], [3.64, 3.29, 49.65], [1.07, 8.95, 47.69], [2.42, 7.05, 47.68], [2.42, 3.31, 47.66], [1.05, 5.16, 47.66], [3.67, 3.34, 45.69], [5.01, 8.92, 45.68], [5.03, 5.18, 45.67], [3.67, 7.03, 45.67], [1.06, 5.22, 43.7], [2.4, 3.31, 43.69], [2.43, 7.05, 43.69], [1.07, 8.89, 43.68], [3.66, 7.08, 41.7], [5.01, 5.17, 41.69], [5.04, 8.92, 41.69], [3.67, 3.26, 41.68], [1.06, 8.95, 39.71], [2.4, 7.04, 39.7], [2.43, 3.29, 39.7], [1.07, 5.13, 39.69], [3.66, 3.32, 37.71], [5.01, 8.9, 37.7], [5.04, 5.15, 37.7], [3.67, 6.99, 37.69], [1.06, 5.18, 35.71], [2.4, 3.28, 35.7], [2.43, 7.02, 35.71], [1.07, 8.86, 35.7], [3.66, 7.05, 33.72], [5.01, 5.14, 33.71], [5.04, 8.88, 33.71], [3.67, 3.23, 33.7], [1.05, 8.91, 31.72], [2.38, 7.02, 31.73], [2.4, 3.24, 31.72], [1.05, 5.11, 31.71], [3.57, 3.26, 29.71], [5.0, 8.84, 29.71], [4.9, 5.12, 29.82], [3.56, 6.98, 29.69], [0.61, 5.08, 27.73], [2.61, 10.77, 27.71], [2.13, 6.82, 27.79], [1.1, 8.94, 27.73], [2.72, 7.09, 50.83], [0.79, 5.14, 50.85], [0.75, 8.98, 50.82], [2.69, 3.28, 50.8]], "largest_force_eV_per_A": 0.048}, "notes_on_the_results": {"warnings": ["The slab of Si₃Ge carries a field, by which its levels are put 0.13 eV higher at the interface than in its middle. The values are less sure for that.", "Alone, the slab of Si₃Ge has states deep in its gap, as a face that isn't fully reconstructed does. Its bare levels, the dipole and the work may therefore be far from a real surface's, and so may the line-up where the crystals hardly bond.", "The joined cell has rearranged, moving an atom of O in CaNb₂O₆ by 1.3 Å, and another search could end elsewhere."]}, "run_times": ["structure search with the learned potential PET-MAD and D3 (230 atoms): 854 s on 16 vCPUs (AMD EPYC).", "r²SCAN+rVV10 potentials and edges of a bulk crystal in our DFT code, 2 runs (4 to 36 atoms): 4 to 12 s each on 16 vCPUs (AMD EPYC).", "HSE06 band edges of a bulk crystal in our DFT code (36 atoms): 21 s on 60 vCPUs (AMD EPYC).", "HSE06 band edges of a bulk crystal in our DFT code (4 atoms): 7 s on 16 vCPUs (AMD EPYC).", "r²SCAN+rVV10 relaxation of a slab in our DFT code, 3 runs (104 to 230 atoms): 121 to 893 s each on 16 vCPUs (AMD EPYC).", "r²SCAN+rVV10 single point of a slab in our DFT code, 3 runs (104 to 230 atoms): 165 to 276 s each on 16 vCPUs (AMD EPYC, Intel Xeon)."]}